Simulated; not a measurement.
{"material": "Pnma Cd₂GeAs₄(001) on Pnna GeAsSe(001)", "family": "junctions of semiconductors and insulators", "design": {"substrate": "GeAsSe", "film": "Cd2GeAs4", "fit": 1}, "method": "One abrupt interface between two stoichiometric slabs in vacuum, at 0 K, with the film strained to the substrate. Indices are on the axes of each space group's standard setting. Each crystal was relaxed beforehand in r²SCAN+rVV10 in VASP. The learned potential PET-MAD ranked its faces and endings, and with D3 chose the arrangement, and but for magnetic metals and some other magnets set the film's thinning and inner displacements and each slab's far face, which DFT holds as they are. r²SCAN+rVV10 in our DFT code (PAW, 480 eV, dipole correction) relaxed up to 6 Å on each side of the interface, and the same atoms of each slab alone, for up to three pairs of endings. The values are those of the pair with the highest work of separation less the cost of its two cuts, which is the potential's less what the bare slabs gain in DFT. Band edges are those of the unstrained bulk crystals in HSE06, plus any spin–orbit shift, lined up by the atoms' potentials in each slab's middle, and followed to the interface along any field there. The spin–orbit shifts of GeAsSe and Cd₂GeAs₄ are from r²SCAN in VASP.", "check_against_measurements": {"summary": "The valence offsets were compared with published measurements on 103 pairs, whatever face was measured, and the conduction offsets on 40, many of them derived from measured gaps. They were 0.91 and 0.93 eV off (root mean square). Half of the valence offsets were within 0.38 eV, but 19 missed by over 1 eV, and the worst by 3.9 eV. Sorted afterwards, those with a face that is said to be made neutral by a partly filled plane, or with a warning of a field, did no better than predicting no change, and those with a gap of over 6 eV were about 1.2 eV off. The work and the dipole are unchecked. About a fifth of the library was added after this comparison: most of its magnets, ordered alloys and semimetals, every crystal of over 24 atoms, and those with Pr, Nd or a noble gas.", "properties": {"valence offset": {"bar": "missed, with a mean error in a change of 0.92 eV, against a bar of 0.35 and 1.76 for predicting no change", "least_change_taken_as_resolved": "0.95 eV"}, "conduction offset": {"bar": "missed, with a mean error in a change of 0.70 eV, against a bar of 0.35 and 1.42 for predicting no change", "least_change_taken_as_resolved": "0.95 eV"}}}, "warnings": ["Only those faces of Cd₂GeAs₄ that have small cells were tried, so it may have one of lower energy.", "Nothing tests how far the two crystals would react in time, or whether this interface could be grown. Other faces, endings or oxygen contents can give very different values."], "caution": "Some of these results are doubtful; see the notes after them.", "substrate": {"formula": "GeAsSe", "space_group": "Pnna", "lattice_lengths_A": [5.091, 10.189, 11.843], "face": "(001)", "cells_in_the_ending": 1, "outer_planes_before_relaxing": "As₂Se₂, Ge₃ at 1.6 Å, Ge at 1.8 Å", "on_the_relaxed_bare_face": "each element's outermost atom lies at a depth of 0.0 Å for Se, 0.3 Å for As and 1.5 Å for Ge", "hse06_gap_eV": 2.21, "r2scan_rvv10_gap_without_spin_orbit_coupling_eV": 1.83, "spin_orbit_coupling_included": true, "bare_ionisation_energy_eV": 6.01, "bare_electron_affinity_eV": 3.8}, "film": {"formula": "Cd2GeAs4", "space_group": "Pnma", "lattice_lengths_A": [7.23, 7.416, 12.73], "face": "(001)", "cells_in_the_ending": 1, "outer_planes_before_relaxing": "As₂, Cd₂ at 0.6 Å, GeAs at 1.2 Å, As at 1.7 Å", "on_the_relaxed_bare_face": "each element's outermost atom lies at a depth of 0.0 Å for As, 1.1 Å for Cd and 1.4 Å for Ge", "note": "The lattice lengths are the unstrained crystal's, and the bare levels the strained film's.", "hse06_gap_eV": 0.73, "r2scan_rvv10_gap_without_spin_orbit_coupling_eV": 0.57, "spin_orbit_coupling_included": true, "bare_ionisation_energy_eV": 4.76, "bare_electron_affinity_eV": 4.03}, "fit": "2 cells of Cd₂GeAs₄(001) on 2 of GeAsSe(001), with [110] along [100], in 103.7 Å² and 208 atoms; the film is strained by −0.4% and −2.9% in the plane and +1.8% along its normal", "values": {"valence_offset_eV": 1.25, "conduction_offset_eV": -0.23, "work_of_separation_J_per_m2": 0.3, "shortest_distance_across_A": 3.37, "interface_dipole_eV": 0.0, "alignment": "straddling (type I), with the lower conduction edge in Cd₂GeAs₄ and the higher valence edge in Cd₂GeAs₄"}, "standard_errors": {}, "definitions": {"valence_offset_eV": "The film's valence edge less the substrate's.", "conduction_offset_eV": "The film's conduction edge less the substrate's.", "work_of_separation_J_per_m2": "The energy to part the interface into two relaxed slabs, with the film still strained.", "shortest_distance_across_A": "The shortest distance between an atom of the substrate and one of the film.", "interface_dipole_eV": "How far joining raises the film's levels against the substrate's, from where a common vacuum level puts them."}, "search": ["the learned potential PET-MAD, with D3's dispersion, relaxed 32 placings, and has a work of separation of 0.31 J/m² for this one", "GeAsSe ends, before relaxing and in one cell of its face, in As₂Se₂, Ge₃ at 1.6 Å, Ge at 1.8 Å", "Cd₂GeAs₄ ends, before relaxing and in one cell of its face, in As₂, Cd₂ at 0.6 Å, GeAs at 1.2 Å, As at 1.7 Å"], "other_endings": [], "bonding": "shortest distance across 3.37 Å (As–Se, the film's atom first); contacts within 1.17 times their covalent radii and 0.7 Å of both atoms' shortest: none", "structure": {"cell_A": [[10.182, 0.0, 0.0], [0.0, 10.189, 0.0], [0.0, 0.0, 61.44]], "symbols": "Se Se As As Ge Ge Ge Ge As As Se Se Se Se As As Ge Ge Ge Ge As As Se Se Se Se As As Ge Ge Ge Ge As As Se Se Se Se As As Ge Ge Ge Ge As As Se Se Se Se As As Ge Ge Ge Ge As As Se Se Se Se As As Ge Ge Ge Ge As As Se Se Se Se As As Ge Ge Ge Ge As As Se Se Se Se As As Ge Ge Ge Ge As As Se Se As As Cd Cd Ge As As As As Ge Cd Cd As As As As Cd Cd Ge As As As As Ge Cd Cd As As As As Cd Cd Ge As As As As Ge Cd Cd As As As As Cd Cd Ge As As As As Ge Cd Cd As As As As Cd Cd Ge As As As As Ge Cd Cd As As As As Cd Cd Ge As As As As Ge Cd Cd As As As As Cd Cd Ge As As As As Ge Cd Cd As As As As Cd Cd Ge As As As As Ge Cd Cd As As", "substrate_atoms": 96, "positions_from_the_learned_potential_A": [[4.74, 1.58, 6.83], [2.9, 8.61, 6.83], [0.4, 5.96, 7.11], [2.15, 4.23, 7.11], [3.82, 10.19, 8.31], [1.52, 7.64, 8.51], [1.03, 2.56, 8.51], [3.82, 5.1, 8.71], [0.41, 9.31, 9.91], [2.15, 0.88, 9.91], [4.72, 3.49, 10.18], [2.92, 6.7, 10.18], [0.36, 6.69, 12.81], [2.18, 3.5, 12.81], [4.69, 0.87, 13.04], [2.95, 9.32, 13.04], [1.27, 5.09, 14.29], [3.6, 2.55, 14.47], [4.04, 7.64, 14.47], [1.27, 0.0, 14.64], [4.69, 4.22, 15.9], [2.95, 5.97, 15.9], [0.36, 8.6, 16.13], [2.18, 1.59, 16.13], [4.73, 1.59, 18.73], [2.91, 8.6, 18.73], [0.4, 5.97, 18.96], [2.15, 4.22, 18.96], [3.82, 0.0, 20.22], [1.5, 7.64, 20.39], [1.05, 2.55, 20.39], [3.82, 5.09, 20.57], [0.4, 9.32, 21.82], [2.15, 0.87, 21.82], [4.73, 3.5, 22.05], [2.91, 6.69, 22.05], [0.46, 6.73, 24.66], [2.29, 3.56, 24.71], [4.7, 0.9, 25.05], [2.98, 9.34, 25.03], [1.31, 5.13, 26.16], [3.58, 2.59, 26.45], [4.06, 7.65, 26.43], [1.23, 0.05, 26.51], [4.7, 4.25, 27.86], [2.94, 5.98, 27.84], [0.29, 8.65, 27.96], [2.06, 1.66, 28.03], [9.83, 1.58, 6.83], [7.99, 8.61, 6.83], [5.49, 5.96, 7.11], [7.24, 4.23, 7.11], [8.91, 10.19, 8.31], [6.61, 7.64, 8.51], [6.12, 2.56, 8.51], [8.91, 5.1, 8.71], [5.5, 9.31, 9.91], [7.24, 0.88, 9.91], [9.81, 3.49, 10.18], [8.02, 6.7, 10.18], [5.46, 6.69, 12.81], [7.27, 3.5, 12.81], [9.78, 0.87, 13.04], [8.04, 9.32, 13.04], [6.36, 5.09, 14.29], [8.69, 2.55, 14.47], [9.13, 7.64, 14.47], [6.36, 0.0, 14.64], [9.78, 4.22, 15.9], [8.04, 5.97, 15.9], [5.46, 8.6, 16.13], [7.27, 1.59, 16.13], [9.82, 1.59, 18.73], [8.0, 8.6, 18.73], [5.49, 5.97, 18.96], [7.24, 4.22, 18.96], [8.91, 0.0, 20.22], [6.59, 7.64, 20.39], [6.14, 2.55, 20.39], [8.91, 5.09, 20.57], [5.49, 9.32, 21.82], [7.24, 0.87, 21.82], [9.82, 3.5, 22.05], [8.0, 6.69, 22.05], [5.38, 6.66, 24.71], [7.17, 3.47, 24.69], [9.79, 0.9, 24.85], [8.04, 9.33, 24.85], [6.34, 5.09, 26.19], [8.7, 2.57, 26.27], [9.14, 7.65, 26.26], [6.44, 10.17, 26.53], [9.79, 4.24, 27.69], [8.05, 6.0, 27.71], [5.6, 8.54, 28.04], [7.44, 1.53, 28.01], [0.06, 1.35, 54.61], [2.51, 3.8, 54.61], [4.22, 2.17, 53.49], [1.69, 9.82, 53.51], [3.33, 5.62, 53.25], [5.64, 8.41, 53.25], [1.65, 7.3, 52.7], [3.11, 0.74, 51.52], [9.3, 9.83, 51.1], [1.43, 2.42, 51.11], [0.42, 6.26, 50.46], [2.7, 8.52, 50.46], [4.6, 6.78, 49.86], [2.16, 4.35, 49.87], [2.09, 9.33, 47.99], [9.8, 6.91, 47.99], [7.99, 8.79, 47.4], [0.22, 0.93, 47.4], [4.02, 10.06, 46.73], [1.67, 7.3, 46.74], [5.66, 8.38, 46.18], [9.23, 9.93, 45.22], [3.04, 0.82, 44.67], [0.69, 8.25, 44.67], [6.9, 9.51, 44.0], [4.51, 7.19, 44.0], [2.62, 8.97, 43.42], [5.09, 1.2, 43.42], [0.08, 1.33, 41.51], [2.55, 3.75, 41.51], [4.36, 1.87, 40.92], [1.96, 9.74, 40.93], [3.24, 5.69, 40.25], [5.59, 8.45, 40.26], [1.6, 7.38, 39.7], [3.12, 0.73, 38.75], [9.3, 9.84, 38.18], [1.48, 2.41, 38.19], [0.36, 6.25, 37.53], [2.76, 8.57, 37.52], [4.64, 6.78, 36.93], [2.16, 4.36, 36.94], [2.05, 9.34, 35.08], [9.8, 6.9, 35.07], [8.05, 8.81, 34.46], [0.14, 0.88, 34.45], [3.99, 10.06, 33.83], [1.67, 7.29, 33.85], [5.67, 8.39, 33.37], [9.27, 9.84, 32.21], [3.07, 0.78, 31.73], [0.8, 8.18, 31.72], [6.77, 9.77, 31.33], [4.3, 7.26, 31.35], [2.62, 8.99, 30.37], [5.03, 1.27, 30.36], [5.15, 6.45, 54.61], [7.6, 8.89, 54.61], [9.32, 7.26, 53.49], [6.78, 4.73, 53.51], [8.42, 0.53, 53.25], [0.55, 3.31, 53.25], [6.74, 2.21, 52.7], [8.2, 5.84, 51.52], [4.21, 4.74, 51.1], [6.52, 7.51, 51.11], [5.51, 1.17, 50.46], [7.8, 3.43, 50.46], [9.69, 1.69, 49.86], [7.25, 9.45, 49.87], [7.19, 4.24, 47.99], [4.71, 1.82, 47.99], [2.9, 3.7, 47.4], [5.31, 6.02, 47.4], [9.11, 4.97, 46.73], [6.76, 2.21, 46.74], [0.57, 3.28, 46.18], [4.14, 4.84, 45.22], [8.13, 5.91, 44.67], [5.78, 3.15, 44.67], [1.81, 4.42, 44.0], [9.6, 2.09, 44.0], [7.71, 3.88, 43.42], [0.0, 6.3, 43.42], [5.17, 6.43, 41.51], [7.64, 8.84, 41.51], [9.45, 6.97, 40.92], [7.05, 4.64, 40.93], [8.33, 0.6, 40.25], [0.5, 3.36, 40.26], [6.69, 2.29, 39.7], [8.21, 5.82, 38.75], [4.21, 4.75, 38.18], [6.57, 7.51, 38.19], [5.45, 1.16, 37.53], [7.85, 3.47, 37.52], [9.73, 1.69, 36.93], [7.25, 9.46, 36.94], [7.14, 4.24, 35.08], [4.7, 1.81, 35.07], [2.96, 3.73, 34.46], [5.25, 6.0, 34.45], [9.08, 4.95, 33.84], [6.76, 2.19, 33.85], [0.57, 3.28, 33.39], [4.2, 4.77, 32.22], [8.18, 5.87, 31.73], [5.87, 3.07, 31.72], [1.72, 4.64, 31.37], [9.39, 2.15, 31.36], [7.7, 3.89, 30.39], [10.17, 6.33, 30.4]], "relaxed_positions_A": [[4.74, 1.58, 6.83], [2.9, 8.61, 6.83], [0.4, 5.96, 7.11], [2.15, 4.23, 7.11], [3.82, 10.19, 8.31], [1.52, 7.64, 8.51], [1.03, 2.56, 8.51], [3.82, 5.1, 8.71], [0.41, 9.31, 9.91], [2.15, 0.88, 9.91], [4.72, 3.49, 10.18], [2.92, 6.7, 10.18], [0.36, 6.69, 12.81], [2.18, 3.5, 12.81], [4.69, 0.87, 13.04], [2.95, 9.32, 13.04], [1.27, 5.09, 14.29], [3.6, 2.55, 14.47], [4.04, 7.64, 14.47], [1.27, 0.0, 14.64], [4.69, 4.22, 15.9], [2.95, 5.97, 15.9], [0.36, 8.6, 16.13], [2.18, 1.59, 16.13], [4.73, 1.59, 18.73], [2.91, 8.6, 18.73], [0.4, 5.97, 18.96], [2.15, 4.22, 18.96], [3.82, 0.0, 20.22], [1.5, 7.64, 20.39], [1.05, 2.55, 20.39], [3.82, 5.09, 20.57], [0.4, 9.32, 21.82], [2.15, 0.87, 21.82], [4.73, 3.5, 22.05], [2.91, 6.69, 22.05], [0.45, 6.74, 24.64], [2.28, 3.55, 24.7], [4.7, 0.9, 25.03], [2.97, 9.34, 25.01], [1.31, 5.14, 26.14], [3.59, 2.58, 26.43], [4.05, 7.64, 26.42], [1.22, 0.05, 26.51], [4.71, 4.25, 27.84], [2.94, 5.97, 27.83], [0.28, 8.63, 27.96], [2.07, 1.66, 28.02], [9.83, 1.58, 6.83], [7.99, 8.61, 6.83], [5.49, 5.96, 7.11], [7.24, 4.23, 7.11], [8.91, 10.19, 8.31], [6.61, 7.64, 8.51], [6.12, 2.56, 8.51], [8.91, 5.1, 8.71], [5.5, 9.31, 9.91], [7.24, 0.88, 9.91], [9.81, 3.49, 10.18], [8.02, 6.7, 10.18], [5.46, 6.69, 12.81], [7.27, 3.5, 12.81], [9.78, 0.87, 13.04], [8.04, 9.32, 13.04], [6.36, 5.09, 14.29], [8.69, 2.55, 14.47], [9.13, 7.64, 14.47], [6.36, 0.0, 14.64], [9.78, 4.22, 15.9], [8.04, 5.97, 15.9], [5.46, 8.6, 16.13], [7.27, 1.59, 16.13], [9.82, 1.59, 18.73], [8.0, 8.6, 18.73], [5.49, 5.97, 18.96], [7.24, 4.22, 18.96], [8.91, 0.0, 20.22], [6.59, 7.64, 20.39], [6.14, 2.55, 20.39], [8.91, 5.09, 20.57], [5.49, 9.32, 21.82], [7.24, 0.87, 21.82], [9.82, 3.5, 22.05], [8.0, 6.69, 22.05], [5.37, 6.67, 24.7], [7.18, 3.46, 24.67], [9.79, 0.89, 24.83], [8.04, 9.34, 24.84], [6.34, 5.09, 26.17], [8.71, 2.57, 26.25], [9.13, 7.65, 26.25], [6.44, 10.17, 26.53], [9.79, 4.24, 27.68], [8.05, 5.99, 27.7], [5.59, 8.54, 28.02], [7.44, 1.54, 27.99], [0.07, 1.35, 54.64], [2.52, 3.79, 54.64], [4.23, 2.17, 53.52], [1.7, 9.82, 53.54], [3.33, 5.62, 53.28], [5.64, 8.4, 53.28], [1.65, 7.3, 52.73], [3.12, 0.74, 51.55], [9.31, 9.83, 51.13], [1.44, 2.42, 51.14], [0.43, 6.26, 50.49], [2.71, 8.52, 50.49], [4.61, 6.78, 49.89], [2.16, 4.35, 49.9], [2.1, 9.33, 48.02], [9.81, 6.91, 48.02], [8.0, 8.79, 47.44], [0.22, 0.92, 47.43], [4.03, 10.06, 46.76], [1.67, 7.3, 46.77], [5.67, 8.37, 46.21], [9.23, 9.93, 45.26], [3.05, 0.82, 44.7], [0.69, 8.24, 44.7], [6.9, 9.51, 44.04], [4.51, 7.18, 44.03], [2.63, 8.97, 43.45], [5.1, 1.2, 43.45], [0.08, 1.33, 41.54], [2.55, 3.75, 41.54], [4.36, 1.87, 40.95], [1.96, 9.73, 40.96], [3.24, 5.69, 40.28], [5.6, 8.45, 40.29], [1.6, 7.38, 39.74], [3.13, 0.73, 38.78], [9.31, 9.84, 38.21], [1.48, 2.41, 38.22], [0.37, 6.25, 37.56], [2.76, 8.56, 37.55], [4.64, 6.78, 36.96], [2.16, 4.36, 36.97], [2.05, 9.32, 35.09], [9.8, 6.91, 35.08], [8.08, 8.85, 34.48], [0.12, 0.85, 34.47], [4.0, 10.05, 33.85], [1.67, 7.29, 33.85], [5.68, 8.38, 33.42], [9.26, 9.85, 32.18], [3.08, 0.77, 31.74], [0.8, 8.18, 31.72], [6.74, 9.76, 31.35], [4.31, 7.29, 31.37], [2.62, 9.0, 30.36], [5.01, 1.27, 30.35], [5.16, 6.44, 54.64], [7.61, 8.89, 54.64], [9.32, 7.26, 53.52], [6.79, 4.73, 53.54], [8.43, 0.52, 53.28], [0.55, 3.31, 53.28], [6.75, 2.21, 52.73], [8.21, 5.83, 51.55], [4.21, 4.73, 51.13], [6.53, 7.51, 51.14], [5.52, 1.17, 50.49], [7.8, 3.42, 50.49], [9.7, 1.68, 49.89], [7.26, 9.44, 49.9], [7.19, 4.23, 48.02], [4.72, 1.82, 48.02], [2.91, 3.7, 47.44], [5.31, 6.02, 47.43], [9.12, 4.97, 46.76], [6.76, 2.2, 46.77], [0.58, 3.28, 46.21], [4.14, 4.83, 45.26], [8.14, 5.91, 44.7], [5.79, 3.15, 44.7], [1.81, 4.41, 44.04], [9.6, 2.09, 44.03], [7.72, 3.87, 43.45], [0.01, 6.29, 43.45], [5.17, 6.42, 41.54], [7.64, 8.84, 41.54], [9.45, 6.97, 40.95], [7.05, 4.64, 40.96], [8.34, 0.59, 40.28], [0.51, 3.36, 40.29], [6.69, 2.29, 39.74], [8.22, 5.82, 38.78], [4.22, 4.74, 38.21], [6.57, 7.5, 38.22], [5.46, 1.15, 37.56], [7.85, 3.47, 37.55], [9.73, 1.68, 36.96], [7.25, 9.45, 36.97], [7.14, 4.23, 35.08], [4.72, 1.81, 35.08], [3.0, 3.75, 34.49], [5.23, 5.97, 34.47], [9.1, 4.95, 33.86], [6.76, 2.19, 33.84], [0.59, 3.27, 33.44], [4.19, 4.77, 32.2], [8.19, 5.87, 31.74], [5.85, 3.07, 31.71], [1.69, 4.61, 31.39], [9.41, 2.18, 31.38], [7.7, 3.9, 30.39], [10.17, 6.32, 30.4]], "largest_force_eV_per_A": 0.034}, "notes_on_the_results": {"warnings": ["The comparison with measurements had no search of the whole zone, and took every spin–orbit shift from r²SCAN, so it doesn't test how the edges of GeAsSe and Cd₂GeAs₄ are found here."]}, "run_times": ["structure search with the learned potential PET-MAD and D3 (208 atoms): 391 s on 16 vCPUs (AMD EPYC).", "r²SCAN+rVV10 potentials and edges of a bulk crystal in our DFT code, 2 runs (24 to 28 atoms): 20 to 32 s each on 16 vCPUs (AMD EPYC, Intel Xeon).", "HSE06 band edges of a bulk crystal in our DFT code, 2 runs (24 to 28 atoms): 33 to 53 s each on 60 vCPUs (AMD EPYC, Intel Xeon).", "r²SCAN+rVV10 relaxation of a slab in our DFT code, 3 runs (96 to 208 atoms): 89 to 826 s each on 16 vCPUs (AMD EPYC, Intel Xeon).", "r²SCAN+rVV10 single point of a slab in our DFT code, 3 runs (96 to 208 atoms): 58 to 532 s each on 16 vCPUs (AMD EPYC, Intel Xeon).", "HSE06 band edges of GeAsSe, at listed points and over the zone, in our DFT code (24 atoms): 42 s on 16 vCPUs (Intel Xeon).", "HSE06 band edges of Cd₂GeAs₄, at listed points and over the zone, in our DFT code (28 atoms): 30 s on 16 vCPUs (AMD EPYC)."]}